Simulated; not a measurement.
{"formula": "CoPtGe2", "space_group": "P2_1/m", "property": "Bader charges", "method": {"name": "r²SCAN, with Bader's analysis of the density", "program": "our DFT code", "known_error": "In our tests on over 100 crystals, our DFT code's and VASP's mean charges of an element differed by 0.01 e in the median, and by about 0.3 e at most, in perchlorates, where our DFT code's match a calculation with all the electrons."}, "notes": ["Sites are numbered by element in the order of the structure's list, and are given only where an element's atoms differ by 0.05 e or more.", "A Bader charge is not an oxidation state: in a salt it's usually smaller, and in an alloy it also counts how the atoms share the space.", "Our own script averages the atoms' charges, and gives any maximum of the density on a bond between two like atoms of a non-metal or metalloid to those atoms.", "Electrons between the atoms, as in an electride, count as an atom's unless the density has a maximum there.", "The values leave out spin–orbit coupling."], "structure": {"cell": {"a": 5.361, "b": 3.56, "c": 6.114, "beta": 90.4}, "sites": [["Co", "2e", 0.0026, 0.25, 0.2979], ["Pt", "2e", 0.5004, 0.25, 0.2053], ["Ge", "2e", 0.1683, 0.25, 0.9156], ["Ge", "2e", 0.7186, 0.25, 0.5809]], "relaxed_in": "r²SCAN", "starting_structure": "a guess, made by putting other elements into another crystal's structure, and relaxing or resizing it with learned potentials"}, "values": {"mean_charges_e": {"Co": -0.05, "Pt": -0.74, "Ge": 0.39}, "charges_of_unlike_sites_e": {"Ge1": 0.35, "Ge2": 0.43}, "mean_basin_volumes_Å3": {"Co": 11.7, "Pt": 19.0, "Ge": 13.8}}, "ground_state": {"method": "r²SCAN", "program": "our DFT code", "energy_above_hull_meV_per_atom": 0, "magnetic_order": "none"}, "run_times": {"this_property": ["Our DFT code, r²SCAN single point with Bader charges (8 atoms, 720 k-points): 15 s on 16 vCPUs (AMD EPYC)."]}}